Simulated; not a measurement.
{"series": "Paramagnetic pairs with a vacancy of O in rutile TiO₂, at the charge +2", "what_changes": "its partner (a small v is a vacancy)", "about": "These values are gathered from the members' own records, and the series may have further members that aren't given here. A pair of members is compared in the methods that have both. The methods disagree on it if two put it in opposite orders, each by more than any stated margin, and it's otherwise too close to tell if one is within that margin. Signs are counted likewise. A percentage is null where the mean size is within the margin. Agreement between methods doesn't show that they're right.", "quantities": [{"quantity": "the principal hyperfine coupling of ¹⁷O, for the shell and along the axis where it's largest in HSE06, in MHz", "methods_and_checks": ["These are calculated by DFT in VASP, in HSE06, a dielectric-dependent PBE0, r²SCAN and PBEsol, all at HSE06's static structure, with no spin–orbit coupling. Even in the hybrids, a small isotropic part can be off by tens of per cent or more for that reason, as each record's tests on radicals show. Each cell has one k-point. For the same spin density a coupling goes as 1/S. Against measured couplings, HSE06's median error in size was 7% for nuclei other than transition-metal guests' own, which passed our check, and 39% for those, which missed it: d³ and d⁵ ions were too small, and the d⁷ and d⁸ ions of Co, Ni and Cu too large."], "members": [{"member": "Al_Ti, S = 1/2", "HSE06": -317.0, "DD-PBE0": -291.0, "r²SCAN": -345.0, "PBEsol": -200.0}, {"member": "Ga_Ti, S = 1/2", "HSE06": -319.0, "DD-PBE0": -292.0, "r²SCAN": -345.0, "PBEsol": -187.0}], "agreement": {"margin": 1.0, "all methods": {"on_each_member's_sign": {"agree": 2, "disagree": 0}, "on_each_pair's_order": {"agree": 0, "disagree": 1}}, "DD-PBE0 against HSE06": {"on_each_member's_sign": {"agree": 2, "disagree": 0}, "on_each_pair's_order": {"agree": 0, "disagree": 0, "too_close_to_tell": 1}, "mean_difference": 26.5, "mean_absolute_difference_as_percent_of_the_mean_size": 8.3, "mean_absolute_difference_in_changes_between_members_as_percent_of_their_mean_size": 50.0}, "r²SCAN against HSE06": {"on_each_member's_sign": {"agree": 2, "disagree": 0}, "on_each_pair's_order": {"agree": 0, "disagree": 0, "too_close_to_tell": 1}, "mean_difference": -27.0, "mean_absolute_difference_as_percent_of_the_mean_size": 8.5, "mean_absolute_difference_in_changes_between_members_as_percent_of_their_mean_size": 100.0}, "PBEsol against HSE06": {"on_each_member's_sign": {"agree": 2, "disagree": 0}, "on_each_pair's_order": {"agree": 0, "disagree": 1}, "mean_difference": 124.0, "mean_absolute_difference_as_percent_of_the_mean_size": 39.2, "mean_absolute_difference_in_changes_between_members_as_percent_of_their_mean_size": 750.0}}}, {"quantity": "the principal hyperfine coupling of ⁴⁷Ti, for the shell and along the axis where it's largest in HSE06, in MHz", "methods_and_checks": ["These are calculated by DFT in VASP, in HSE06, a dielectric-dependent PBE0, r²SCAN and PBEsol, all at HSE06's static structure, with no spin–orbit coupling. Even in the hybrids, a small isotropic part can be off by tens of per cent or more for that reason, as each record's tests on radicals show. Each cell has one k-point. For the same spin density a coupling goes as 1/S. Against measured couplings, HSE06's median error in size was 7% for nuclei other than transition-metal guests' own, which passed our check, and 39% for those, which missed it: d³ and d⁵ ions were too small, and the d⁷ and d⁸ ions of Co, Ni and Cu too large."], "members": [{"member": "Al_Ti, S = 1/2", "HSE06": 2.96, "DD-PBE0": 2.63, "r²SCAN": 4.18, "PBEsol": 2.23}, {"member": "Ga_Ti, S = 1/2", "HSE06": 3.21, "DD-PBE0": 2.86, "r²SCAN": 4.57, "PBEsol": 2.21}], "agreement": {"margin": 1.0, "all methods": {"on_each_member's_sign": {"agree": 2, "disagree": 0}, "on_each_pair's_order": {"agree": 0, "disagree": 0, "too_close_to_tell": 1}}, "DD-PBE0 against HSE06": {"on_each_member's_sign": {"agree": 2, "disagree": 0}, "on_each_pair's_order": {"agree": 0, "disagree": 0, "too_close_to_tell": 1}, "mean_difference": -0.34, "mean_absolute_difference_as_percent_of_the_mean_size": 11.0, "mean_absolute_difference_in_changes_between_members_as_percent_of_their_mean_size": null}, "r²SCAN against HSE06": {"on_each_member's_sign": {"agree": 2, "disagree": 0}, "on_each_pair's_order": {"agree": 0, "disagree": 0, "too_close_to_tell": 1}, "mean_difference": 1.29, "mean_absolute_difference_as_percent_of_the_mean_size": 41.8, "mean_absolute_difference_in_changes_between_members_as_percent_of_their_mean_size": null}, "PBEsol against HSE06": {"on_each_member's_sign": {"agree": 2, "disagree": 0}, "on_each_pair's_order": {"agree": 0, "disagree": 0, "too_close_to_tell": 1}, "mean_difference": -0.865, "mean_absolute_difference_as_percent_of_the_mean_size": 28.0, "mean_absolute_difference_in_changes_between_members_as_percent_of_their_mean_size": null}}}]}